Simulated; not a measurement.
{"formula": "FrNbS3", "space_group": "Pnma", "property": "orbital make-up of the electronic states", "method": {"name": "r²SCAN+rVV10, with Löwdin's projections of the states", "program": "our DFT code", "known_error": "In our tests on 61 crystals, our DFT code and VASP agreed within 0.05 eV on a centre and 1 point on a share nine times in ten, but another choice of orbitals often changes a share by 10 to 60% of itself, and typically moves a centre by 0.1 eV, or by 0.3 for an early metal's d and 0.7 for a metal's p."}, "notes": ["Our DFT code projects the states on free atoms' orbitals, made orthogonal by Löwdin's method, and our own script averages over energy, so counts and shares are approximate.", "A shell's centre is the mean energy of the middle 80% of its filled states, over all its element's atoms, and its marks are the means around their 10% and 90% points. Its count includes its share of the bonds, so a formally empty shell has one too.", "Energies are from the valence-band top, and states are counted down to −17 eV. A shell may have gaps between its marks, so its centre is a mean and needn't be a level. Weight in a distant band can pull a mark far out, and the centre too.", "The shares of the highest filled and the lowest empty state are means over any states that are degenerate with them. Those within 0.3 eV can differ, since a flatter band nearby can outweigh that state.", "The rest of the states lies in shells that aren't named, such as most elements' outer s, or in no orbital, as between the atoms. Most metals' empty p shells aren't projected on, so their neighbours' counts and shares take in part of that weight.", "The values leave out spin–orbit coupling.", "The remaining notes are on the crystal's structure and ground state.", "Nearly all the compounds of Fr from which the hull is built are copies of like elements' compounds, so a missing competing phase is likelier than usual.", "The gap in r²SCAN+rVV10 is typically 20 to 30% too narrow, by our tests."], "values": {"filled_shells": {"Nb 4d": {"electrons_per_atom": 3.8, "centre_eV": null, "lower_mark_eV": null, "upper_mark_eV": -1.5}, "S 3p": {"electrons_per_atom": 4.6, "centre_eV": -1.81, "lower_mark_eV": -3.4, "upper_mark_eV": -0.4}}, "shares_within_0.3_eV_of_the_valence_band_top_percent": {"S 3p": 97, "Nb 4d": 1, "the rest": 2}, "shares_within_0.3_eV_of_the_conduction_band_bottom_percent": {"Nb 4d": 57, "S 3p": 36, "the rest": 7}, "shares_of_the_highest_filled_state_percent": {"S 3p": 98, "the rest": 1}, "shares_of_the_lowest_empty_state_percent": {"Nb 4d": 56, "S 3p": 36, "the rest": 8}}, "structure": {"cell": {"a": 6.207, "b": 7.328, "c": 13.148}, "sites": [["Fr", "4c", 0.1964, 0.25, 0.0759], ["Nb", "4c", 0.0416, 0.25, 0.711], ["S", "4c", 0.1957, 0.25, 0.5598], ["S", "8d", 0.2428, 0.0255, 0.8019]], "relaxed_in": "r²SCAN+rVV10", "starting_structure": "a guess, made by putting other elements into another crystal's structure, with its cell estimated from like compounds, by learned potentials and a fit to DFT's volumes"}, "ground_state": {"method": "r²SCAN+rVV10", "program": "our DFT code", "energy_above_hull_meV_per_atom": 0, "magnetic_order": "none"}, "notes_on_the_results": {"notes": ["Part of Nb 4d lies far down, among the s bands, which pull its lower mark down to −8.9 eV, and can pull its centre too, which comes out at −3.03 eV, so neither is given as a value.", "The remaining notes are on the crystal's structure and ground state.", "The crystal's relaxation began in space group P2_1/c with 20 atoms in the primitive cell, and ended within 0.03 Å of the higher symmetry of space group Pnma."]}, "run_times": {"this_property": ["Our DFT code, r²SCAN+rVV10 single point with density of states (20 atoms, 48 k-points, 360-point k-mesh for the density of states): 2.0 min on 16 vCPUs (Intel Xeon)."]}}